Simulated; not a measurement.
{"material": "P4₁2₁2 Ti₅Si₄(100) on R-3m NaTmS₂(0001)", "family": "metals on semiconductors and insulators", "design": {"substrate": "NaTmS2", "film": "Ti5Si4", "fit": 1}, "method": "One abrupt interface between two stoichiometric slabs in vacuum, at 0 K, with the film strained to the substrate. Indices are on the axes of each space group's standard setting. Each crystal was relaxed beforehand in r²SCAN+rVV10 in VASP. The learned potential PET-MAD ranked its faces and endings, and with D3 chose the arrangement, and but for magnetic metals and some other magnets set the film's thinning and inner displacements and each slab's far face, which DFT holds as they are. r²SCAN+rVV10 in our DFT code (PAW, 480 eV, dipole correction) relaxed up to 6 Å on each side of the interface, and the same atoms of each slab alone, for up to three pairs of endings. The values are those of the pair with the highest work of separation less the cost of its two cuts, which is the potential's less what the bare slabs gain in DFT. Band edges are those of the unstrained bulk crystals in HSE06, plus any spin–orbit shift from r²SCAN in VASP, lined up by the atoms' potentials in each slab's middle, and followed to the interface along any field there.", "check_against_measurements": {"summary": "The barriers were compared with published measurements on 249 pairs, whatever face was measured and with a pair's two barriers related by its measured gap, and were 0.45 eV off for electrons and 0.53 for holes (root mean square), with the largest misses on wide gaps. Their differences between two substrates under one metal beat predicting none, though for electrons only narrowly without the gaps of over 5 eV, but those between two metals on one substrate didn't: they were 0.44 eV off against 0.38, though 70% of those measured at 0.2 eV or more had the right sign. The works were compared with those of 62 pairs, mostly from liquid drops on ceramics or glass and then raised by 28% (the median by which the solid metals' calculated surface energies exceed their liquids' measured surface tensions), and were 0.76 J/m² too high on average, most of all on nitrides, SiC and diamond, and their differences were worse than predicting none (1.04 against 0.54 J/m²). The dipole is unchecked. Where two metals' barriers were calculated to differ by 0.65 eV or more, the measured difference was typically a third of that, so a ranking of metals is the calculation's, and may not hold in real contacts. The 25 electron barriers that were calculated at 0.6 eV or less, with 1.5 eV or more for holes, were 0.5 eV too low on average. About a fifth of the library was added after this comparison: most of its magnets, ordered alloys and semimetals, every crystal of over 24 atoms, and those with Pr, Nd or a noble gas. Eleven electron barriers with those metals, seven of them Cr's, were then 0.77 eV off, or 0.43 without Cr on BN, which was 2.2 eV too low. Three more were stopped unfinished.", "properties": {"electron barrier": {"bar": "missed, with an error in a change of substrate of 0.63 eV, against a bar of 0.40 and 1.31 for predicting no change", "least_change_taken_as_resolved": "0.65 eV"}, "hole barrier": {"bar": "missed, with an error in a change of substrate of 0.80 eV, against a bar of 0.40 and 1.71 for predicting no change", "least_change_taken_as_resolved": "0.8 eV"}}, "failed": {"a barrier's change between two metals on one substrate": "an error of 0.44 eV, against a bar of 0.40 and 0.38 for predicting no change", "work of separation": "an error in a change of 1.04 J/m², against a bar of 0.45 and 0.54 for predicting no change"}}, "known_limit": "Against measurements of liquid metals on crystals with a gap, this method's works of separation did worse than predicting no change. They are those of ideal, clean faces, and can be many times the measured ones, above all on diamond, SiC and nitrides. Where our DFT code holds a lanthanide's 4f shell in the core, it uses pslibrary's PAW files with an added f projector. That projector was set by agreement with VASP, so a repeat in VASP isn't wholly independent.", "warnings": ["The 4f electrons of Tm are held in the core, as for a trivalent atom, by pslibrary's PAW files with an added f projector that was set by agreement with VASP.", "Only those faces of Ti₅Si₄ that have small cells were tried, so it may have one of lower energy.", "Nothing tests how far the two crystals would react in time, or whether this interface could be grown. Other faces, endings or oxygen contents can give very different values."], "caution": "Some of these results are doubtful; see the notes after them.", "substrate": {"formula": "NaTmS2", "space_group": "R-3m", "lattice_lengths_A": [3.896, 3.896, 19.649], "face": "(0001)", "cells_in_the_ending": 2, "outer_planes_before_relaxing": "Na, S₂ at 1.8 Å", "on_the_relaxed_bare_face": "each element's outermost atom lies at a depth of 0.0 Å for Na, 1.4 Å for S and 2.9 Å for Tm", "hse06_gap_eV": 3.17, "r2scan_rvv10_gap_without_spin_orbit_coupling_eV": 2.67, "spin_orbit_coupling_included": true, "bare_ionisation_energy_eV": 3.58, "bare_electron_affinity_eV": 0.41}, "film": {"formula": "Ti5Si4", "space_group": "P4_12_12", "lattice_lengths_A": [6.679, 6.679, 12.144], "face": "(100)", "cells_in_the_ending": 1, "outer_planes_before_relaxing": "Ti₃Si, Si₂ at 0.4 Å, TiSi₂ at 1.1 Å, Ti₂Si at 1.4 Å", "on_the_relaxed_bare_face": "each element's outermost atom lies at a depth of 0.0 Å for Ti and 0.0 Å for Si", "note": "The lattice lengths are the unstrained crystal's, and the bare levels the strained film's.", "bare_work_function_eV": 3.88}, "fit": "1 cell of Ti₅Si₄(100) on 6 of NaTmS₂(0001), with [010] along [1-100], in 78.9 Å² and 144 atoms; the film is strained by +1.0% and −3.8% in the plane and +0.7% along its normal", "values": {"electron_barrier_eV": 0.67, "hole_barrier_eV": 2.5, "work_of_separation_J_per_m2": 0.78, "shortest_distance_across_A": 2.62, "interface_dipole_eV": 2.79}, "standard_errors": {}, "definitions": {"electron_barrier_eV": "The substrate's conduction edge less the Fermi level.", "hole_barrier_eV": "The Fermi level less the substrate's valence edge.", "work_of_separation_J_per_m2": "The energy to part the interface into two relaxed slabs, with the film still strained.", "shortest_distance_across_A": "The shortest distance between an atom of the substrate and one of the film.", "interface_dipole_eV": "How far joining raises the film's levels against the substrate's, from where a common vacuum level puts them."}, "search": ["the learned potential PET-MAD, with D3's dispersion, relaxed 48 placings of 3 pairs of endings, and has a work of separation of 0.95 J/m² for this one", "NaTmS₂(0001) is made neutral by a partly filled outer plane, and ends, before relaxing and in 2 cells of its face, in Na, S₂ at 1.8 Å", "Ti₅Si₄ ends, before relaxing and in one cell of its face, in Ti₃Si, Si₂ at 0.4 Å, TiSi₂ at 1.1 Å, Ti₂Si at 1.4 Å", "Ti₅Si₄ is chiral, and the search may have laid it in either hand", "the potential has no spin, and was given Y in place of Tm"], "other_endings": ["in the same DFT with Ti₅Si₄ ending in Si, Ti₂ at 0.3 Å, Ti₃Si at 1.3 Å, Si₂ at 1.7 Å (the cut goes through a plane of Ti₄Si, and leaves it partly filled, with Ti₂), which ranks 0.05 J/m² behind: electron barrier 1.09 eV, hole barrier 2.07 eV, dipole +2.74 eV and work of separation 0.58 J/m², with a bare work function of 4.25 eV for Ti₅Si₄ and Ti–S nearest across (its joined cell's furthest atom, of Na, moved 0.67 Å)", "in the same DFT with Ti₅Si₄ ending in Ti₂Si, Ti₂Si at 0.4 Å, Ti₃Si at 1.3 Å, Si₂ at 1.7 Å, which ranks 0.13 J/m² behind: electron barrier 0.77 eV, hole barrier 2.40 eV, dipole +2.72 eV and work of separation 0.66 J/m², with a bare work function of 3.90 eV for Ti₅Si₄ and Ti–S nearest across (its joined cell's furthest atom, of Na, moved 2.25 Å; less sure, for a rearranged joined cell)"], "bonding": "shortest distance across 2.62 Å (Ti–S, the film's atom first); contacts within 1.17 times their covalent radii and 0.7 Å of both atoms' shortest: Ti–S 3.8 per nm² at 2.62–2.86 Å, Si–Na 7.6 per nm² at 2.86–3.01 Å, Ti–Na 10.1 per nm² at 2.88–3.62 Å", "structure": {"cell_A": [[-5.844, -3.374, 0.0], [5.844, -10.122, 0.0], [0.0, 0.0, 48.0]], "symbols": "Na S S Tm Tm S S Na Na S S Tm Tm S S Na Na S S Tm Tm S S Na Na S S Tm Tm S S Na Na S S Tm Tm S S Na Na S S Tm Tm S S Na Na S S Tm Tm S S Na Na S S Tm Tm S S Na Na S S Tm Tm S S Na Si Ti Ti Ti Ti Si Si Ti Ti Ti Si Si Si Si Ti Ti Ti Si Si Ti Ti Ti Ti Si Si Ti Ti Ti Si Si Si Si Ti Ti Ti Si Si Ti Ti Ti Ti Si Si Ti Ti Ti Si Si Si Si Ti Ti Ti Si Si Ti Ti Ti Ti Si Si Ti Ti Ti Si Si Si Si Ti Ti Ti Si", "substrate_atoms": 72, "positions_from_the_learned_potential_A": [[-0.03, -6.76, 7.44], [-1.95, -7.87, 8.86], [1.94, -7.87, 8.81], [1.96, -5.62, 10.35], [-0.02, -9.01, 10.4], [0.02, -6.74, 11.91], [3.88, -6.76, 11.91], [1.95, -7.87, 13.69], [-1.95, -7.87, 13.69], [-0.0, -9.0, 15.48], [1.95, -5.62, 15.48], [3.9, -6.75, 16.97], [0.0, -6.75, 16.97], [1.95, -7.87, 18.46], [-1.95, -7.87, 18.46], [1.95, -5.62, 20.24], [0.0, -9.0, 20.24], [-0.01, -6.76, 22.13], [3.87, -6.74, 22.11], [-1.97, -7.85, 23.65], [1.95, -7.85, 23.64], [2.0, -5.58, 25.1], [-0.09, -9.09, 25.27], [0.29, -6.8, 26.58], [-1.97, -3.39, 7.44], [-3.9, -4.5, 8.86], [-0.0, -4.5, 8.81], [0.01, -2.24, 10.35], [-1.97, -5.63, 10.4], [-1.93, -3.36, 11.91], [1.93, -3.38, 11.91], [0.0, -4.5, 13.69], [-3.9, -4.5, 13.69], [-1.95, -5.62, 15.48], [-0.0, -2.25, 15.48], [1.95, -3.37, 16.97], [-1.95, -3.37, 16.97], [0.0, -4.5, 18.46], [-3.9, -4.5, 18.46], [0.0, -2.25, 20.24], [-1.95, -5.62, 20.24], [-1.9, -3.39, 21.99], [-3.83, -6.79, 22.02], [-3.87, -4.52, 23.46], [0.05, -4.46, 23.6], [0.07, -2.15, 24.92], [-1.88, -5.52, 25.33], [-1.86, -2.77, 26.46], [1.92, -10.14, 7.44], [-0.0, -11.25, 8.86], [3.89, -11.25, 8.81], [3.91, -8.99, 10.35], [1.93, -12.38, 10.4], [1.96, -10.11, 11.91], [5.83, -10.13, 11.91], [3.9, -11.25, 13.69], [0.0, -11.25, 13.69], [1.95, -12.37, 15.48], [3.9, -9.0, 15.48], [5.84, -10.12, 16.97], [1.95, -10.12, 16.97], [3.9, -11.25, 18.46], [0.0, -11.25, 18.46], [3.9, -9.0, 20.24], [1.95, -12.37, 20.24], [1.87, -10.08, 22.09], [-0.02, -13.46, 21.98], [-0.06, -11.31, 23.59], [3.9, -11.24, 23.48], [3.77, -9.04, 25.34], [-3.91, -2.33, 24.89], [1.78, -10.56, 26.49], [-1.88, -2.79, 40.56], [-3.46, -7.23, 40.16], [0.57, -6.56, 39.83], [-0.56, -0.69, 39.93], [1.78, -11.69, 40.25], [3.15, -6.24, 39.93], [0.79, -9.33, 39.45], [-3.44, -4.4, 39.35], [-0.19, -3.83, 38.93], [-0.9, -11.31, 39.15], [3.11, -9.85, 39.02], [-1.67, -6.16, 38.8], [1.94, -5.22, 38.15], [0.93, -12.79, 38.22], [-2.36, -2.07, 38.01], [-1.17, -8.59, 37.87], [2.27, -7.75, 37.92], [0.4, -1.62, 37.79], [-2.08, -4.41, 37.16], [4.62, -9.91, 36.95], [1.19, -10.56, 36.95], [-3.54, -6.56, 36.76], [-0.05, -5.85, 36.84], [-1.44, -10.82, 36.61], [0.83, -8.08, 35.94], [-0.69, -2.74, 35.88], [-4.07, -3.48, 35.82], [2.57, -5.99, 35.7], [-1.46, -7.46, 35.52], [3.18, -11.27, 35.49], [-0.27, -12.07, 34.93], [0.72, -4.53, 34.84], [-1.83, -5.14, 34.67], [2.86, -8.74, 34.56], [-0.65, -9.57, 34.52], [-4.51, -5.61, 34.48], [-2.17, -2.82, 33.82], [-2.97, -7.44, 33.55], [0.45, -6.77, 33.54], [-0.65, -0.66, 33.5], [1.65, -11.53, 33.49], [3.08, -6.53, 33.22], [0.84, -9.26, 32.6], [-3.5, -4.5, 32.54], [-0.14, -3.75, 32.48], [-0.92, -11.36, 32.4], [3.12, -9.89, 32.21], [-1.52, -6.08, 32.11], [1.87, -5.32, 31.55], [0.9, -12.84, 31.57], [-2.38, -2.1, 31.36], [-1.22, -8.6, 31.24], [2.27, -7.8, 31.11], [0.31, -1.63, 31.15], [-2.01, -4.44, 30.45], [4.64, -9.89, 30.22], [1.2, -10.58, 30.32], [-3.54, -6.59, 30.25], [-0.03, -5.91, 30.03], [-1.4, -10.77, 29.89], [0.85, -8.23, 29.07], [-0.73, -2.71, 29.23], [-4.09, -3.57, 29.34], [2.54, -6.06, 28.93], [-1.6, -7.55, 28.8], [3.11, -11.37, 28.86], [0.01, -11.97, 28.35], [0.72, -4.38, 28.15], [-2.01, -5.26, 27.92], [3.29, -8.69, 28.02], [-0.79, -9.68, 27.67], [-4.52, -5.53, 27.86]], "relaxed_positions_A": [[-0.03, -6.76, 7.44], [-1.95, -7.87, 8.86], [1.94, -7.87, 8.81], [1.96, -5.62, 10.35], [-0.02, -9.01, 10.4], [0.02, -6.74, 11.91], [3.88, -6.76, 11.91], [1.95, -7.87, 13.69], [-1.95, -7.87, 13.69], [0.0, -9.0, 15.48], [1.95, -5.62, 15.48], [3.9, -6.75, 16.97], [0.0, -6.75, 16.97], [1.95, -7.87, 18.46], [-1.95, -7.87, 18.46], [1.95, -5.62, 20.24], [0.0, -9.0, 20.24], [-0.04, -6.78, 22.1], [3.87, -6.76, 22.09], [-1.99, -7.86, 23.61], [1.94, -7.86, 23.57], [1.97, -5.61, 24.96], [-0.1, -9.1, 25.17], [0.33, -6.81, 26.55], [-1.97, -3.39, 7.44], [-3.9, -4.5, 8.86], [-0.0, -4.5, 8.81], [0.01, -2.24, 10.35], [-1.97, -5.63, 10.4], [-1.93, -3.36, 11.91], [1.93, -3.38, 11.91], [0.0, -4.5, 13.69], [-3.9, -4.5, 13.69], [-1.95, -5.62, 15.48], [0.0, -2.25, 15.48], [1.95, -3.37, 16.97], [-1.95, -3.37, 16.97], [0.0, -4.5, 18.46], [-3.9, -4.5, 18.46], [0.0, -2.25, 20.24], [-1.95, -5.62, 20.24], [-1.93, -3.4, 21.99], [-3.85, -6.78, 22.02], [-3.89, -4.53, 23.47], [0.03, -4.48, 23.55], [0.02, -2.19, 24.84], [-1.9, -5.56, 25.2], [-1.92, -2.82, 26.44], [1.92, -10.14, 7.44], [-0.0, -11.25, 8.86], [3.89, -11.25, 8.81], [3.91, -8.99, 10.35], [1.93, -12.38, 10.4], [1.96, -10.11, 11.91], [5.83, -10.13, 11.91], [3.9, -11.25, 13.69], [0.0, -11.25, 13.69], [1.95, -12.37, 15.48], [3.9, -9.0, 15.48], [5.84, -10.12, 16.97], [1.95, -10.12, 16.97], [3.9, -11.25, 18.46], [0.0, -11.25, 18.46], [3.9, -9.0, 20.24], [1.95, -12.37, 20.24], [1.87, -10.1, 22.07], [-0.03, -13.48, 21.99], [-0.07, -11.31, 23.54], [3.88, -11.26, 23.44], [3.76, -9.04, 25.2], [-3.92, -2.32, 24.81], [1.78, -10.54, 26.44], [-1.85, -2.78, 40.58], [-3.43, -7.22, 40.18], [0.6, -6.55, 39.85], [-0.53, -0.68, 39.95], [1.8, -11.68, 40.27], [3.18, -6.23, 39.94], [0.81, -9.32, 39.46], [-3.42, -4.39, 39.36], [-0.17, -3.82, 38.95], [-0.87, -11.3, 39.17], [3.14, -9.84, 39.04], [-1.65, -6.15, 38.82], [1.97, -5.21, 38.17], [0.96, -12.78, 38.24], [-2.33, -2.06, 38.03], [-1.14, -8.58, 37.89], [2.3, -7.74, 37.94], [0.43, -1.61, 37.8], [-2.05, -4.4, 37.18], [4.65, -9.89, 36.97], [1.22, -10.55, 36.97], [-3.52, -6.55, 36.78], [-0.02, -5.84, 36.86], [-1.41, -10.8, 36.63], [0.85, -8.07, 35.96], [-0.67, -2.73, 35.9], [-4.05, -3.47, 35.84], [2.59, -5.98, 35.72], [-1.44, -7.45, 35.54], [3.2, -11.26, 35.51], [-0.24, -12.06, 34.95], [0.74, -4.52, 34.86], [-1.8, -5.13, 34.69], [2.88, -8.73, 34.58], [-0.62, -9.56, 34.54], [-4.48, -5.6, 34.5], [-2.15, -2.81, 33.84], [-2.95, -7.43, 33.57], [0.48, -6.76, 33.56], [-0.63, -0.65, 33.52], [1.67, -11.52, 33.51], [3.1, -6.52, 33.24], [0.88, -9.23, 32.62], [-3.48, -4.49, 32.54], [-0.11, -3.73, 32.48], [-0.89, -11.34, 32.41], [3.15, -9.88, 32.23], [-1.48, -6.06, 32.12], [1.89, -5.3, 31.58], [0.92, -12.83, 31.58], [-2.36, -2.09, 31.36], [-1.18, -8.57, 31.25], [2.31, -7.78, 31.12], [0.33, -1.62, 31.14], [-1.99, -4.45, 30.45], [4.66, -9.86, 30.22], [1.23, -10.55, 30.33], [-3.5, -6.58, 30.24], [0.03, -5.86, 30.03], [-1.36, -10.74, 29.9], [0.9, -8.22, 29.06], [-0.74, -2.71, 29.21], [-4.07, -3.56, 29.34], [2.59, -5.99, 28.94], [-1.49, -7.55, 28.83], [3.11, -11.35, 28.85], [0.03, -11.95, 28.35], [0.75, -4.34, 28.11], [-1.99, -5.32, 27.91], [3.33, -8.67, 28.0], [-0.78, -9.67, 27.63], [-4.51, -5.5, 27.86]], "largest_force_eV_per_A": 0.021}, "notes_on_the_results": {"warnings": ["NaTmS₂'s bare levels, and so the dipole, are those of its partly filled plane, and may be far from a real surface's. So may the line-up, where the crystals hardly bond."]}, "run_times": ["structure search with the learned potential PET-MAD and D3 (144 atoms): 219 s on 16 vCPUs (Intel Xeon).", "r²SCAN+rVV10 potentials and edges of a bulk crystal in our DFT code (4 atoms): 8 s on 16 vCPUs (Intel Xeon).", "HSE06 band edges of a bulk crystal in our DFT code (4 atoms): 19 s on 16 vCPUs (AMD EPYC).", "r²SCAN+rVV10 relaxation of a slab in our DFT code, 7 runs (72 to 144 atoms): 119 to 431 s each on 16 vCPUs (AMD EPYC).", "r²SCAN+rVV10 single point of a slab in our DFT code, 3 runs (144 atoms): 200 to 270 s each on 60 vCPUs (Intel Xeon).", "r²SCAN+rVV10 single point of a slab in our DFT code, 4 runs (72 atoms): 101 to 142 s each on 16 vCPUs (AMD EPYC)."]}